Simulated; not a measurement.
{"reaction": "Ru(CH2CHCH2)2 + H2O → RuH(CH2CHCH2)2(OH)", "what": "Oxidative addition in the gas: the metal inserts into the O–H bond of H2O.", "abbreviations": {"CH2CHCH2": "allyl"}, "about": "One reaction of two uncharged molecules in the gas. The first is a precursor for atomic layer or chemical vapour deposition, a fragment of one or the product of its earlier exchanges, and the other a co-reactant, etchant, by-product or radical that it may meet. Such reactions run where doses overlap, and are only analogues of those on a surface. The reaction was listed by rule, so the same pair may react faster in another way, and its molecules may never have been made. Each is taken as a monomer, though some, such as BH3 and many of Al's, dimerise. Formulas show which atoms are joined, and no multiple bonds.", "method": {"program": "PySCF 2.15.1, in Gaussian basis sets with density fitting. Elements beyond Kr have scalar-relativistic core potentials, and lighter ones no relativity.", "search": "The learned potential OrbMol-v2 searched each molecule's shapes, conformers and spins. It sought the path from random guesses with the bonds half made, and by drawing the free molecules together, and followed each saddle down on both sides. Isomers of one complex are taken to interconvert freely.", "structures": "The lowest few forms of each molecule and the lowest path's saddles were relaxed in ωB97X-D3(BJ), in def2-TZVP with def2-SVP on C and H. So were that path's intermediates, and the reactants' complex and the deepest one where the potential binds them by over 34 kJ/mol, in one whole spin. That functional also gave the harmonic vibrations (by finite differences), the dipoles, the Mayer bond orders and the Hirshfeld charges, whose free atoms are spherical, spin-restricted Hartree–Fock ones.", "energies": "Single points on those structures in def2-TZVPD, with no counterpoise correction. ωB97M-V is the main method, and each molecule has the spin that is lowest in it. Open shells are unrestricted, and so is a singlet saddle, pair's complex or molecule with a partly filled d shell, where ωB97X-D3(BJ) finds that lower. Those states were tested for stability only in that functional, from which the others start. The d⁰ molecules of Cr, Ru and Os were tested too, unless a doubt says otherwise, but are taken as open shells only where all four functionals prefer that by 8 kJ/mol or more, since exact exchange favours it. Other singlet molecules are restricted and untested. r²SCAN has no exact exchange, and usually puts barriers too low. Spin–orbit coupling is left out, but for the levels of free O, OH and halogen atoms, which are from separate first-order PBE0 runs in our DFT code.", "CCSD(T)": "On restricted Hartree–Fock orbitals with a frozen core, in def2-TZVPP, plus MP2's change on going to def2-QZVPP. It isn't extrapolated to a complete basis. Transition metals' outer s and p shells, and the d shells of Ga to Br and In to I, are correlated in these valence bases with no counterpoise correction, which overbinds their saddles and complexes (by up to 26 kJ/mol, or 39%, in a few tests in MP2).", "thermal_terms": "Ideal gases at 1 bar, of rigid rotors with unscaled harmonic vibrations, each in one conformer. The entropy of modes under about 100 cm⁻¹ is damped by Grimme's formula. All the methods share these terms.", "rates": "Transition-state theory from the free reactants over each saddle, with Eckart's tunnelling. That is in series with their meeting, as hard spheres 5 Å across, and with the products' parting, by detailed balance with such a meeting (or for a single product, with its falling apart at kT/h). They're forward rates, in the limit of high pressure, with any complex in a steady state. An error of 10 kJ/mol changes one eightfold at 300 °C. The shared entropies' error can be tenfold too, and isn't in the spread."}, "known_errors": ["Against measurements on small molecules, ωB97M-V missed three of our five marks. Its reaction enthalpies are off by 7 kJ/mol on average (8%) in 27 cases with no transition metal, which passed, and by 20 (24%) in 14 with one, which missed. Its 16 rates of abstraction are off threefold on average, which passed. Its 12 other rates are off twentyfold, and their changes between like cases by 106%, which missed. The worst are its only two of transition metals: Ti(NMe2)4 with NH3 is ten million times too slow, for no known reason, and Fe(CO)4 with H2, which changes spin, 20,000 times too fast. Its 20 activation energies are off by 7 kJ/mol (42%), which missed. In that order CCSD(T), which lacks that Ti case, is off by 6%, 16%, elevenfold, eightfold and 21%. Four more cases have no calculated rate. Nearly all the rates are of silanes and germanes, and none is of Mo, W, Ru, Rh or Ir, nor of an exchange between centres, a silylation, an addition to an oxo or a transfer of O.", "In 47 random cases with a rate, most of them small, a separate search from other random starts gave one over ten times higher in 1 (2%), by 300,000 times, and over ten times lower in 2.", "DFT refines only the potential's lowest saddle for a stage, unless that fails. "], "molecules": {"Ru(CH2CHCH2)2": {"spin": "singlet", "other_spins_over_it_kJ_mol": {"triplet": {"ωB97M-V": 5.4, "PW6B95-D3(BJ)": 14.0, "PBE0-D3(BJ)": 3.5, "r²SCAN-D4": 4.9}}, "charges_e": ["Ru +0.36"], "dipole_D": 0.32, "symmetry_number": 2}, "H2O": {"spin": "singlet", "reacting_bonds": ["O–H 0.96 Å, order 1.00"], "dipole_D": 2.05, "symmetry_number": 2}, "RuH(CH2CHCH2)2(OH)": {"spin": "singlet", "reacting_bonds": ["Ru–O 1.96 Å, order 0.86", "Ru–H 1.53 Å, order 0.94"], "charges_e": ["Ru +0.45"], "dipole_D": 2.86, "symmetry_number": 1}}, "the_parted_bond_in_the_product": "O–H 2.66 Å, order 0.02", "reaction_enthalpy_at_298_K_kJ_mol": {"ωB97M-V": -31.1, "PW6B95-D3(BJ)": -27.5, "PBE0-D3(BJ)": -33.3, "r²SCAN-D4": -65.9, "CCSD(T)": -47.1, "range": "38.4 kJ/mol, 94% of their mean size", "signs": "agree"}, "of_which_zero_point_kJ_mol": 11.8, "reaction_entropy_at_298_K_J_mol_K": -155.8, "ωB97M-V_reaction_free_energy_at_1_bar_kJ_mol": {"100 °C": 27.1, "200 °C": 42.8, "300 °C": 58.4, "400 °C": 73.9}, "paths": [{"whole_spin": "singlet", "tries": 208, "path": "The lowest found. A lower one may exist.", "stages": [{"saddle_between": "the reactants' complex and the product, by descents on the potential, whose saddle is like this one", "imaginary_mode_cm-1": "977i", "enthalpy_over_the_free_reactants_at_298_K_kJ_mol": {"ωB97M-V": 36.2, "PW6B95-D3(BJ)": 38.0, "PBE0-D3(BJ)": 30.9, "r²SCAN-D4": 7.0, "CCSD(T)": 23.8, "range": "31.0 kJ/mol, 114% of their mean size", "signs": "agree"}, "of_which_zero_point_kJ_mol": 3.8, "entropy_at_298_K_J_mol_K": -154.5, "parting": ["O–H 1.50 Å, order 0.30"], "forming": ["Ru–O 2.11 Å, order 0.54", "Ru–H 1.56 Å, order 0.63"], "charge_on_the_first_reactants_atoms_e": 0.19, "structure_Å": "Ru 0.00 0.00 0.00; C -0.95 -1.86 -0.70; H -1.05 -2.05 -1.78; H -1.88 -1.82 -0.13; C 0.28 -2.12 -0.08; H 1.13 -2.47 -0.66; C 0.45 -1.60 1.25; H 1.46 -1.66 1.69; H -0.36 -1.74 1.97; C 0.83 1.95 0.31; H 0.53 2.47 -0.61; H 0.72 2.53 1.23; C 1.88 0.99 0.21; H 2.48 0.73 1.09; C 1.92 0.18 -0.95; H 2.64 -0.64 -0.99; H 1.67 0.63 -1.92; O -1.92 0.28 0.83; H -2.11 1.21 0.99; H -0.54 0.39 1.41"}], "lowest_complexes_found": [{"what": "the reactants' complex", "enthalpy_over_the_free_reactants_at_298_K_kJ_mol": {"ωB97M-V": -57.9, "PW6B95-D3(BJ)": -50.6, "PBE0-D3(BJ)": -53.0, "r²SCAN-D4": -58.6, "range": "8.0 kJ/mol, 15% of their mean size", "signs": "agree"}, "entropy_at_298_K_J_mol_K": -139.5, "parting": ["O–H 0.97 Å, order 0.97"], "forming": ["Ru–O 2.24 Å, order 0.26", "Ru–H 2.66 Å, order 0.00"], "charge_on_the_first_reactants_atoms_e": -0.17}]}], "rates": {"°C": [100, 200, 300, 400], "log10_rate_constant_cm3_per_molecule_and_s": {"ωB97M-V": [-19.3, -18.1, -17.3, -16.7], "PW6B95-D3(BJ)": [-19.5, -18.3, -17.5, -16.9], "PBE0-D3(BJ)": [-18.5, -17.6, -16.9, -16.3], "r²SCAN-D4": [-15.2, -14.9, -14.7, -14.5], "CCSD(T)": [-17.5, -16.8, -16.2, -15.8], "range": [4.3, 3.4, 2.8, 2.4]}, "ωB97M-V_log10_chance_per_collision": [-10.0, -8.9, -8.2, -7.6], "ωB97M-V_limited_at_300_°C_by": "a saddle", "ωB97M-V_tunnelling_factor_at_the_highest_saddle": [1.9, 1.5, 1.3, 1.2]}, "doubts": ["A single product has to lose its energy in collisions, so at a reactor's low pressure the rate can be far lower, or the product may fall apart in another way."], "run_times": ["search over shapes, conformers and spins, with the learned potential OrbMol-v2, 3 runs (3 to 20 atoms): 13 to 122 s each on 4 vCPUs (AMD EPYC, Intel Xeon).", "ωB97X-D3(BJ) relaxations and vibrations, and single points in four functionals, in PySCF (17 atoms): 1,658 s on 8 vCPUs (Intel Xeon).", "ωB97X-D3(BJ) relaxations and vibrations, and single points in four functionals, in PySCF (3 atoms): 18 s on 4 vCPUs (AMD EPYC).", "ωB97X-D3(BJ) relaxations and vibrations, and single points in four functionals, in PySCF (20 atoms): 2,113 s on 16 vCPUs (AMD EPYC).", "search for a reaction's path, with the learned potential OrbMol-v2, 2 runs (20 atoms): 504 to 598 s each on 16 vCPUs (AMD EPYC).", "ωB97X-D3(BJ) saddle search and vibrations, and single points in four functionals, in PySCF (20 atoms): 1,104 s on 8 vCPUs (AMD EPYC).", "ωB97X-D3(BJ) relaxation of a complex, its vibrations, and single points in four functionals, in PySCF (20 atoms): 1,548 s on 8 vCPUs (Intel Xeon).", "CCSD(T) in a triple-zeta basis, and MP2 in that and a quadruple-zeta one, in PySCF, 3 runs (17 to 20 atoms): 2,769 to 4,706 s each on 32 vCPUs (AMD EPYC).", "CCSD(T) in a triple-zeta basis, and MP2 in that and a quadruple-zeta one, in PySCF (3 atoms): 5 s on 4 vCPUs (AMD EPYC)."]}